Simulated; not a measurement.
{"material": "Pm-3m TiTc(110) on Pnnm FeP₂(010)", "family": "metals on semiconductors and insulators", "design": {"substrate": "FeP2", "film": "TiTc", "fit": 1}, "method": "One abrupt interface between two stoichiometric slabs in vacuum, at 0 K, with the film strained to the substrate. Indices are on the axes of each space group's standard setting. Each crystal was relaxed beforehand in r²SCAN+rVV10 in VASP. The learned potential PET-MAD ranked its faces and endings, and with D3 chose the arrangement, and but for magnetic metals and some other magnets set the film's thinning and inner displacements and each slab's far face, which DFT holds as they are. r²SCAN+rVV10 in our DFT code (PAW, 480 eV, dipole correction) relaxed up to 6 Å on each side of the interface, and the same atoms of each slab alone, for up to three pairs of endings. The values are those of the pair with the highest work of separation less the cost of its two cuts, which is the potential's less what the bare slabs gain in DFT. Band edges are those of the unstrained bulk crystals in HSE06, plus any spin–orbit shift from r²SCAN in VASP, lined up by the atoms' potentials in each slab's middle, and followed to the interface along any field there.", "check_against_measurements": {"summary": "The barriers were compared with published measurements on 249 pairs, whatever face was measured and with a pair's two barriers related by its measured gap, and were 0.45 eV off for electrons and 0.53 for holes (root mean square), with the largest misses on wide gaps. Their differences between two substrates under one metal beat predicting none, though for electrons only narrowly without the gaps of over 5 eV, but those between two metals on one substrate didn't: they were 0.44 eV off against 0.38, though 70% of those measured at 0.2 eV or more had the right sign. The works were compared with those of 62 pairs, mostly from liquid drops on ceramics or glass and then raised by 28% (the median by which the solid metals' calculated surface energies exceed their liquids' measured surface tensions), and were 0.76 J/m² too high on average, most of all on nitrides, SiC and diamond, and their differences were worse than predicting none (1.04 against 0.54 J/m²). The dipole is unchecked. Where two metals' barriers were calculated to differ by 0.65 eV or more, the measured difference was typically a third of that, so a ranking of metals is the calculation's, and may not hold in real contacts. The 25 electron barriers that were calculated at 0.6 eV or less, with 1.5 eV or more for holes, were 0.5 eV too low on average. About a fifth of the library was added after this comparison: most of its magnets, ordered alloys and semimetals, every crystal of over 24 atoms, and those with Pr, Nd or a noble gas. Eleven electron barriers with those metals, seven of them Cr's, were then 0.77 eV off, or 0.43 without Cr on BN, which was 2.2 eV too low. Three more were stopped unfinished.", "properties": {"electron barrier": {"bar": "missed, with an error in a change of substrate of 0.63 eV, against a bar of 0.40 and 1.31 for predicting no change", "least_change_taken_as_resolved": "0.65 eV"}, "hole barrier": {"bar": "missed, with an error in a change of substrate of 0.80 eV, against a bar of 0.40 and 1.71 for predicting no change", "least_change_taken_as_resolved": "0.8 eV"}}, "failed": {"a barrier's change between two metals on one substrate": "an error of 0.44 eV, against a bar of 0.40 and 0.38 for predicting no change", "work of separation": "an error in a change of 1.04 J/m², against a bar of 0.45 and 0.54 for predicting no change"}}, "known_limit": "Against measurements of liquid metals on crystals with a gap, this method's works of separation did worse than predicting no change. They are those of ideal, clean faces, and can be many times the measured ones, above all on diamond, SiC and nitrides.", "warnings": ["Nothing tests how far the two crystals would react in time, or whether this interface could be grown. Other faces, endings or oxygen contents can give very different values."], "caution": "Some of these results are doubtful; see the notes after them.", "substrate": {"formula": "FeP2", "space_group": "Pnnm", "lattice_lengths_A": [4.918, 5.621, 2.711], "face": "(010)", "cells_in_the_ending": 1, "outer_planes_before_relaxing": "P, Fe at 0.7 Å, P at 1.5 Å, P at 2.8 Å", "on_the_relaxed_bare_face": "each element's outermost atom lies at a depth of 0.0 Å for P and 0.9 Å for Fe", "hse06_gap_eV": 1.61, "r2scan_rvv10_gap_without_spin_orbit_coupling_eV": 0.68, "spin_orbit_coupling_included": false, "bare_ionisation_energy_eV": 6.49, "bare_electron_affinity_eV": 4.88}, "film": {"formula": "TiTc", "space_group": "Pm-3m", "lattice_lengths_A": [3.088, 3.088, 3.088], "face": "(110)", "cells_in_the_ending": 1, "outer_planes_before_relaxing": "TiTc, TiTc at 2.2 Å", "on_the_relaxed_bare_face": "each element's outermost atom lies at a depth of 0.0 Å for Tc and 0.1 Å for Ti", "note": "The lattice lengths are the unstrained crystal's, and the bare levels the strained film's.", "bare_work_function_eV": 4.62}, "fit": "5 cells of TiTc(110) on 5 of FeP₂(010), with [1-1-2] along [10-2], in 66.7 Å² and 180 atoms; the film is strained by +2.6% and −3.6% in the plane and +0.4% along its normal", "values": {"electron_barrier_eV": 0.36, "hole_barrier_eV": 1.26, "work_of_separation_J_per_m2": 3.76, "shortest_distance_across_A": 2.24, "interface_dipole_eV": -0.62}, "standard_errors": {"electron_barrier_eV": 0.2, "hole_barrier_eV": 0.2, "interface_dipole_eV": 0.2}, "definitions": {"electron_barrier_eV": "The substrate's conduction edge less the Fermi level.", "hole_barrier_eV": "The Fermi level less the substrate's valence edge.", "work_of_separation_J_per_m2": "The energy to part the interface into two relaxed slabs, with the film still strained.", "shortest_distance_across_A": "The shortest distance between an atom of the substrate and one of the film.", "interface_dipole_eV": "How far joining raises the film's levels against the substrate's, from where a common vacuum level puts them.", "standard_errors": "Rough allowances for tied endings, a field in a slab, charge in r²SCAN's bands or a semimetal's gap on the k-mesh. They aren't statistical, and leave out the method's own error."}, "search": ["the learned potential PET-MAD, with D3's dispersion, relaxed 32 placings, and has a work of separation of 4.44 J/m² for this one", "FeP₂ ends, before relaxing and in one cell of its face, in P, Fe at 0.7 Å, P at 1.5 Å, P at 2.8 Å", "TiTc ends, before relaxing and in one cell of its face, in TiTc, TiTc at 2.2 Å"], "other_endings": [], "bonding": "shortest distance across 2.24 Å (Tc–P, the film's atom first); contacts within 1.17 times their covalent radii and 0.7 Å of both atoms' shortest: Tc–P 10.5 per nm² at 2.24–2.93 Å, Ti–P 10.5 per nm² at 2.40–2.94 Å, Tc–Fe 4.5 per nm² at 2.55–2.88 Å, Ti–Fe 7.5 per nm² at 2.77–3.01 Å", "structure": {"cell_A": [[-5.422, 4.918, 0.0], [-8.132, -4.918, 0.0], [0.0, 0.0, 48.0]], "symbols": "P Fe P P Fe P P Fe P P Fe P P Fe P P Fe P P Fe P P Fe P P Fe P P Fe P P Fe P P Fe P P Fe P P Fe P P Fe P P Fe P P Fe P P Fe P P Fe P P Fe P P Fe P P Fe P P Fe P P Fe P P Fe P P Fe P P Fe P P Fe P P Fe P P Fe P P Fe P P Fe P P Fe P P Fe P P Fe P P Fe P P Fe P P Fe P P Fe P P Fe P Ti Tc Ti Tc Ti Tc Ti Tc Ti Tc Ti Tc Ti Tc Ti Tc Ti Tc Ti Tc Ti Tc Ti Tc Ti Tc Ti Tc Ti Tc Ti Tc Ti Tc Ti Tc Ti Tc Ti Tc Ti Tc Ti Tc Ti Tc Ti Tc Ti Tc Ti Tc Ti Tc Ti Tc Ti Tc Ti Tc", "substrate_atoms": 120, "positions_from_the_learned_potential_A": [[-5.42, -0.81, 7.15], [-4.07, -2.38, 7.98], [-10.84, 0.9, 8.59], [-4.07, -1.61, 9.96], [-10.84, 0.01, 10.68], [-9.49, 1.61, 11.41], [-5.42, -0.84, 12.74], [-9.49, 2.46, 13.47], [-10.84, 0.84, 14.21], [-4.07, -1.62, 15.55], [-10.84, -0.0, 16.28], [-9.49, 1.62, 17.02], [-5.42, -0.84, 18.36], [-9.49, 2.46, 19.09], [-10.84, 0.84, 19.83], [-4.07, -1.62, 21.17], [-10.84, -0.0, 21.9], [-9.49, 1.62, 22.64], [-5.43, -0.82, 23.98], [-4.08, -2.43, 24.7], [-10.83, 0.82, 25.4], [-4.15, -1.5, 26.73], [-10.79, -0.04, 27.46], [-9.46, 1.65, 28.06], [-2.71, -0.81, 7.15], [-6.78, 2.54, 7.98], [-8.13, 0.9, 8.59], [-6.78, 3.31, 9.96], [-8.13, 0.01, 10.68], [-6.78, 1.61, 11.41], [-2.71, -0.84, 12.74], [-6.78, 2.46, 13.47], [-8.13, 0.84, 14.21], [-6.78, 3.3, 15.55], [-8.13, -0.0, 16.28], [-6.78, 1.62, 17.02], [-2.71, -0.84, 18.36], [-6.78, 2.46, 19.09], [-8.13, 0.84, 19.83], [-6.78, 3.3, 21.17], [-8.13, -0.0, 21.9], [-6.78, 1.62, 22.64], [-2.72, -0.83, 23.97], [-6.78, 2.49, 24.7], [-8.14, 0.84, 25.36], [-6.81, 3.41, 26.7], [-8.16, -0.03, 27.37], [-7.09, 1.73, 28.06], [-5.42, 4.11, 7.15], [-4.07, 2.54, 7.98], [-5.42, 0.9, 8.59], [-4.07, 3.31, 9.96], [-5.42, 0.01, 10.68], [-4.07, 1.61, 11.41], [-5.42, 4.08, 12.74], [-4.07, 2.46, 13.47], [-5.42, 0.84, 14.21], [-4.07, 3.3, 15.55], [-5.42, -0.0, 16.28], [-4.07, 1.62, 17.02], [-5.42, 4.08, 18.36], [-4.07, 2.46, 19.09], [-5.42, 0.84, 19.83], [-4.07, 3.3, 21.17], [-5.42, -0.0, 21.9], [-4.07, 1.62, 22.64], [-5.41, 4.07, 23.97], [-4.07, 2.45, 24.71], [-5.44, 0.87, 25.46], [-4.03, 3.35, 26.74], [-5.5, 0.12, 27.6], [-4.16, 1.76, 28.21], [-10.84, -0.81, 7.15], [-9.49, -2.38, 7.98], [-2.71, 0.9, 8.59], [-9.49, -1.61, 9.96], [-2.71, 0.01, 10.68], [-9.49, -3.31, 11.41], [-10.84, -0.84, 12.74], [-9.49, -2.46, 13.47], [-2.71, 0.84, 14.21], [-9.49, -1.62, 15.55], [-2.71, -0.0, 16.28], [-9.49, -3.3, 17.02], [-10.84, -0.84, 18.36], [-9.49, -2.46, 19.09], [-2.71, 0.84, 19.83], [-9.49, -1.62, 21.17], [-2.71, -0.0, 21.9], [-9.49, -3.3, 22.64], [-10.84, -0.87, 23.96], [-9.48, -2.49, 24.7], [-2.72, 0.83, 25.46], [-9.46, -1.63, 26.71], [-2.75, 0.0, 27.56], [-9.39, -3.32, 28.13], [-8.13, -0.81, 7.15], [-6.78, -2.38, 7.98], [-8.13, -4.02, 8.59], [-6.78, -1.61, 9.96], [-8.13, -4.91, 10.68], [-6.78, -3.31, 11.41], [-8.13, -0.84, 12.74], [-6.78, -2.46, 13.47], [-8.13, -4.08, 14.21], [-6.78, -1.62, 15.55], [0.0, 0.0, 16.28], [-6.78, -3.3, 17.02], [-8.13, -0.84, 18.36], [-6.78, -2.46, 19.09], [-8.13, -4.08, 19.83], [-6.78, -1.62, 21.17], [0.0, 0.0, 21.9], [-6.78, -3.3, 22.64], [-8.13, -0.87, 23.94], [-6.76, -2.46, 24.7], [-8.11, -4.09, 25.44], [-6.75, -1.54, 26.7], [-13.48, 0.0, 27.55], [-6.63, -3.27, 28.04], [-8.37, 1.13, 40.79], [-5.93, 0.14, 40.85], [-6.2, 1.62, 38.69], [-8.1, -0.35, 38.71], [-8.37, 1.13, 36.52], [-5.93, 0.15, 36.53], [-6.2, 1.62, 34.35], [-8.1, -0.34, 34.33], [-8.36, 1.13, 32.16], [-5.92, 0.11, 32.15], [-6.05, 1.59, 30.17], [-8.09, -0.31, 29.8], [-12.71, 0.14, 40.79], [-10.27, -0.84, 40.85], [-10.54, 0.64, 38.69], [-4.3, 3.59, 38.71], [-12.71, 0.15, 36.52], [-10.27, -0.84, 36.53], [-10.54, 0.65, 34.34], [-4.3, 3.6, 34.36], [-12.74, 0.14, 32.18], [-10.28, -0.81, 32.16], [-10.61, 0.66, 30.06], [-4.31, 3.6, 29.83], [-3.49, -0.84, 40.79], [-6.47, 3.09, 40.85], [-1.32, -0.34, 38.69], [-8.64, 2.61, 38.71], [-3.49, -0.84, 36.52], [-6.47, 3.1, 36.53], [-1.32, -0.35, 34.36], [-8.64, 2.6, 34.35], [-3.47, -0.86, 32.22], [-6.44, 3.11, 32.17], [-1.31, -0.37, 29.96], [-8.53, 2.61, 29.93], [-7.83, -1.83, 40.79], [-5.39, -2.81, 40.85], [-5.66, -1.33, 38.69], [-7.56, -3.3, 38.71], [-7.83, -1.82, 36.52], [-5.39, -2.8, 36.53], [-5.67, -1.33, 34.35], [-7.56, -3.29, 34.35], [-7.85, -1.8, 32.19], [-5.41, -2.79, 32.1], [-5.66, -1.35, 29.91], [-7.71, -3.31, 29.98], [-4.03, 2.11, 40.79], [-1.59, 1.13, 40.85], [-10.0, -2.31, 38.69], [-3.76, 0.64, 38.71], [-4.03, 2.12, 36.52], [-1.59, 1.13, 36.53], [-10.0, -2.31, 34.36], [-3.77, 0.63, 34.37], [-4.02, 2.12, 32.24], [-1.61, 1.12, 32.19], [-10.08, -2.22, 30.14], [-3.73, 0.55, 30.06]], "relaxed_positions_A": [[-5.42, -0.81, 7.15], [-4.07, -2.38, 7.98], [-10.84, 0.9, 8.59], [-4.07, -1.61, 9.96], [-10.84, 0.01, 10.68], [-9.49, 1.61, 11.41], [-5.42, -0.84, 12.74], [-9.49, 2.46, 13.47], [-10.84, 0.84, 14.21], [-4.07, -1.62, 15.55], [-10.84, 0.0, 16.28], [-9.49, 1.62, 17.02], [-5.42, -0.84, 18.36], [-9.49, 2.46, 19.09], [-10.84, 0.84, 19.83], [-4.07, -1.62, 21.17], [-10.84, 0.0, 21.9], [-9.49, 1.62, 22.64], [-5.44, -0.82, 24.0], [-4.09, -2.44, 24.7], [-10.82, 0.83, 25.43], [-4.19, -1.52, 26.77], [-10.78, -0.05, 27.48], [-9.46, 1.65, 28.12], [-2.71, -0.81, 7.15], [-6.78, 2.54, 7.98], [-8.13, 0.9, 8.59], [-6.78, 3.31, 9.96], [-8.13, 0.01, 10.68], [-6.78, 1.61, 11.41], [-2.71, -0.84, 12.74], [-6.78, 2.46, 13.47], [-8.13, 0.84, 14.21], [-6.78, 3.3, 15.55], [-8.13, 0.0, 16.28], [-6.78, 1.62, 17.02], [-2.71, -0.84, 18.36], [-6.78, 2.46, 19.09], [-8.13, 0.84, 19.83], [-6.78, 3.3, 21.17], [-8.13, 0.0, 21.9], [-6.78, 1.62, 22.64], [-2.73, -0.83, 23.98], [-6.78, 2.49, 24.7], [-8.15, 0.84, 25.39], [-6.81, 3.41, 26.75], [-8.17, -0.01, 27.39], [-7.08, 1.75, 28.14], [-5.42, 4.11, 7.15], [-4.07, 2.54, 7.98], [-5.42, 0.9, 8.59], [-4.07, 3.31, 9.96], [-5.42, 0.01, 10.68], [-4.07, 1.61, 11.41], [-5.42, 4.08, 12.74], [-4.07, 2.46, 13.47], [-5.42, 0.84, 14.21], [-4.07, 3.3, 15.55], [-5.42, 0.0, 16.28], [-4.07, 1.62, 17.02], [-5.42, 4.08, 18.36], [-4.07, 2.46, 19.09], [-5.42, 0.84, 19.83], [-4.07, 3.3, 21.17], [-5.42, 0.0, 21.9], [-4.07, 1.62, 22.64], [-5.42, 4.08, 23.98], [-4.07, 2.45, 24.71], [-5.45, 0.88, 25.5], [-4.02, 3.33, 26.76], [-5.53, 0.14, 27.62], [-4.21, 1.79, 28.28], [-10.84, -0.81, 7.15], [-9.49, -2.38, 7.98], [-2.71, 0.9, 8.59], [-9.49, -1.61, 9.96], [-2.71, 0.01, 10.68], [-9.49, -3.31, 11.41], [-10.84, -0.84, 12.74], [-9.49, -2.46, 13.47], [-2.71, 0.84, 14.21], [-9.49, -1.62, 15.55], [-2.71, 0.0, 16.28], [-9.49, -3.3, 17.02], [-10.84, -0.84, 18.36], [-9.49, -2.46, 19.09], [-2.71, 0.84, 19.83], [-9.49, -1.62, 21.17], [-2.71, 0.0, 21.9], [-9.49, -3.3, 22.64], [-10.83, -0.87, 23.97], [-9.48, -2.5, 24.72], [-2.73, 0.84, 25.48], [-9.45, -1.66, 26.79], [-2.79, -0.02, 27.56], [-9.41, -3.38, 28.23], [-8.13, -0.81, 7.15], [-6.78, -2.38, 7.98], [-8.13, -4.02, 8.59], [-6.78, -1.61, 9.96], [-8.13, -4.91, 10.68], [-6.78, -3.31, 11.41], [-8.13, -0.84, 12.74], [-6.78, -2.46, 13.47], [-8.13, -4.08, 14.21], [-6.78, -1.62, 15.55], [0.0, 0.0, 16.28], [-6.78, -3.3, 17.02], [-8.13, -0.84, 18.36], [-6.78, -2.46, 19.09], [-8.13, -4.08, 19.83], [-6.78, -1.62, 21.17], [0.0, 0.0, 21.9], [-6.78, -3.3, 22.64], [-8.14, -0.87, 23.95], [-6.77, -2.46, 24.71], [-8.11, -4.09, 25.47], [-6.75, -1.56, 26.77], [-13.47, -0.02, 27.58], [-6.61, -3.3, 28.1], [-8.31, 1.05, 40.88], [-5.87, 0.07, 40.94], [-6.14, 1.54, 38.78], [-8.04, -0.42, 38.81], [-8.31, 1.05, 36.62], [-5.87, 0.07, 36.63], [-6.14, 1.54, 34.47], [-8.04, -0.42, 34.43], [-8.29, 1.06, 32.28], [-5.85, 0.04, 32.25], [-6.0, 1.5, 30.26], [-8.0, -0.41, 29.9], [-12.65, 0.06, 40.88], [-10.21, -0.92, 40.94], [-10.48, 0.56, 38.78], [-4.24, 3.51, 38.81], [-12.65, 0.07, 36.62], [-10.21, -0.91, 36.63], [-10.48, 0.57, 34.45], [-4.24, 3.52, 34.45], [-12.68, 0.07, 32.3], [-10.22, -0.89, 32.27], [-10.51, 0.59, 30.17], [-4.27, 3.58, 29.9], [-3.43, -0.92, 40.88], [-6.41, 3.02, 40.94], [-1.26, -0.42, 38.78], [-8.58, 2.53, 38.81], [-3.43, -0.91, 36.62], [-6.41, 3.02, 36.63], [-1.27, -0.42, 34.46], [-8.58, 2.53, 34.44], [-3.41, -0.92, 32.31], [-6.38, 3.03, 32.26], [-1.26, -0.47, 30.08], [-8.5, 2.46, 30.09], [-7.77, -1.9, 40.88], [-5.33, -2.88, 40.94], [-5.6, -1.41, 38.78], [-7.5, -3.37, 38.81], [-7.77, -1.9, 36.62], [-5.33, -2.88, 36.63], [-5.6, -1.41, 34.46], [-7.5, -3.37, 34.45], [-7.78, -1.88, 32.31], [-5.34, -2.88, 32.23], [-5.59, -1.42, 30.11], [-7.64, -3.36, 30.08], [-3.97, 2.03, 40.88], [-1.53, 1.05, 40.94], [-9.94, -2.39, 38.78], [-3.7, 0.56, 38.81], [-3.97, 2.04, 36.62], [-1.53, 1.05, 36.63], [-9.94, -2.39, 34.48], [-3.71, 0.56, 34.45], [-3.96, 2.05, 32.34], [-1.56, 1.06, 32.25], [-10.02, -2.27, 30.26], [-3.65, 0.49, 30.07]], "largest_force_eV_per_A": 0.078}, "notes_on_the_results": {"warnings": ["Alone, the slab of FeP₂ has states deep in its gap, as a face that isn't fully reconstructed does. Its bare levels, the dipole and the work may therefore be far from a real surface's, and so may the line-up where the crystals hardly bond.", "The Fermi level has reached r²SCAN's own conduction band, whose carriers hold it back, so the barriers are less sure. The edges are read just behind the relaxed atoms."]}, "run_times": ["structure search with the learned potential PET-MAD and D3 (180 atoms): 179 s on 16 vCPUs (Intel Xeon).", "r²SCAN+rVV10 potentials and edges of a bulk crystal in our DFT code (6 atoms): 7 s on 16 vCPUs (AMD EPYC).", "HSE06 band edges of a bulk crystal in our DFT code (6 atoms): 6 s on 16 vCPUs (AMD EPYC).", "r²SCAN+rVV10 relaxation of a slab in our DFT code, 3 runs (60 to 180 atoms): 52 to 1,065 s each on 16 vCPUs (Intel Xeon).", "r²SCAN+rVV10 single point of a slab in our DFT code (180 atoms): 437 s on 60 vCPUs (Intel Xeon).", "r²SCAN+rVV10 single point of a slab in our DFT code, 2 runs (60 to 120 atoms): 51 to 291 s each on 16 vCPUs (Intel Xeon)."]}